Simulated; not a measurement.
{"series": "Thermal ALD from Ru(Me-amd)2(CO)2 and Si2H6", "what_changes": "the film or its face", "about": "These values are gathered from the members' own records, and the series may have further members that aren't given here. A pair of members is compared in the methods that have both. The methods disagree on it if two put it in opposite orders, each by more than any stated margin, and it's otherwise too close to tell if one is within that margin. Signs are counted likewise. A percentage is null where the mean size is within the margin. Agreement between methods doesn't show that they're right.", "quantities": [{"quantity": "the lowest temperature at which the precursor by itself goes on depositing its metal, or a carbide, nitride, oxide or phosphide of it, in K", "methods_and_checks": ["Our own mean-field simulations of thermal ALD on one face of the film, every 25 °C from 50 to 650 °C, with rate constants from plane-wave DFT: rev-vdW-DF2's structures and vibrations, and each functional's single points. Doses are 10 Pa of the precursor for 2 s and 100 Pa of each co-reactant for 10 s. optB88-vdW is close kin to rev-vdW-DF2, and RPBE has no dispersion, which can give a molecule a false barrier to landing. The model has only the film's own surface and buries free carbon only where a quantity says so, so it can miss the decomposition that ends a real window. It assumes that by-products never return, so that an uphill cycle can run, that a dose of Si or B limits itself, and that just one layer of a compound film can react in a cycle, and mixes freely. It also assumes that H and a co-reactant's own species don't crowd the precursor's, though in DFT's layers they do. Many windows rest on that, so a note gives rev-vdW-DF2's value with shared crowding where it differs. Each cycle has its own list of steps, whose choice can change a carbon-bearing precursor's growth hundreds of times, and decide whether there is any. A full layer can jam, since a step's products need their whole size in it, which can give a false lack of growth. Growth can be very sensitive to those sizes: making one residue 7% smaller cut one cycle's a hundredfold, and giving fragments that differ only in H their own sizes, in place of one, moved some onsets by over 200 K, in several functionals alike. Growth counts as the film's where it's near its composition, the precursor doesn't go on depositing with its residues, and no one foreign solid stays favoured, with over one atom a nm² of its foreign elements on the face, through all the doses (in unlimited growth, the precursor's) of the last cycle, or of most of the last ones where they swing. One usually is after some dose, so a real film may be impure. Growth doesn't count as self-limited where a longer dose of the precursor, or of a co-reactant with Al or Zn, was found to raise the deposit steeply, to several layers. All four functionals put every checked deposition from a halide, a carbonyl or RuO4 too far uphill, by about half of its enthalpy's mean size, so a lack of growth, or etching, may be false even where they agree. This model missed our pass mark against published processes (70% of each outcome right, and temperatures within 50 K, better than guessing their median and 75% in order). So did an earlier version, whose cases guided its changes. It ran at its own doses, on flat faces, and is fitted to no case, but wasn't built blind to any. Growth counted, self-limited or not, at any temperature that the paper tried, unless one foreign solid stayed favoured. The figures are rev-vdW-DF2's. Its new cases are too few for a pass. Of 6 processes that grew the metal, it grew it in 3, but all of those are just old cases with one more dose. In 6 that grew an oxide or a nitride, it grew no metal, but nothing else either. For 7 precursors, its temperatures of decomposition were a mean 219 K from the published ones (42% of the absolute temperature; +162 K with its sign), or 120 K (23%; +40 K) if their carbon can become graphite, against 85 K for guessing their median. Many of the published ones are only upper bounds, and one is disputed. On the old cases, which are no test of the changes, it grew the metal in 19 of the 24 that did (RPBE in 4, and rev-vdW-DF2 in 2 if every adsorbate crowds every other), and wrongly in 3 of the 11 that didn't. It was off by 78 K (16%; +58 K) in 18 lowest reported temperatures of growth, against 47 K for guessing, and by 267 K (50%; +255 K) in 8 of decomposition, or 126 K (24%; +37 K) with graphite, against 86 K. Temperatures outside 50 to 650 °C count as those ends, and without graphite 9 of the 15 precursors didn't decompose below 650 °C. Most of the processes that grew the metal burn the ligands of Ru, Rh or Ir, and none confirms the model's growth from a chloride, or of a silicide or an aluminide. The model also missed our pass mark on published processes for Co, Cu, Ni, Pt, W and four nitrides, with no silicide or aluminide among them. They were listed beforehand, but the model was then changed after runs on closely related cycles, and a few weren't calculated. In rev-vdW-DF2 it grew the metal in 13 of 15 that did (7 if every adsorbate crowds every other, and 4 in RPBE), though two of those were only a Cu precursor's own decomposition. The count stayed at 13 until more of nitrogen's steps were added, which made it 14, but that came after these results had been seen, so the gain is no test. It grew the metal in just 2 of 12 more that had been set aside as poorer tests. It grew a conducting nitride in 2 of 10 that did, and only from 450 °C. Of 28 that gave an oxide, another nitride or nothing, it wrongly grew the conductor in 11 (4 with that crowding), and nothing in 14. With O₂ or O₃ as the only co-reactant, all 12 processes of Co, Cu, Ni and W really gave oxides, but it gave the metal in 7. It was off by a mean 122 K (23% of the absolute temperature; +89 K with its sign) in 11 lowest reported temperatures of growth, most of all on the nitrides, against 79 K for guessing their median. In 11 temperatures of decomposition, many only bounds and none on Cu or Ni, it was off by 264 K (51%; +264 K), or 135 K (26%; +84 K) with graphite, against 66 K. Those figures count as 650 °C the 2 that didn't grow below that, and the 7 that didn't decompose (1 with graphite)."], "members": [{"member": "CsCl-type RuSi(110)", "note": "No temperature can be given in RPBE. Any metal from the precursor by itself grows at this compound face's rates, though it would soon cover the face, so such growth may be false. The precursor's carbon has no sink in the model's main runs, so any that stays shuts the face, and limits the growth by assumption. A lack of deposition by the precursor alone, or a window's upper end, is therefore no sign that it's stable. In the other limit, if its carbon can also become graphite with no barrier, which may be too easy, the precursor alone first goes on depositing at 425 °C in rev-vdW-DF2. Only bare C atoms and chains become graphite, so any other fragments can jam the face, and delay that by over 100 K. Near or below the simulated amounts of N*, DFT's layers rebuild the face or react, so their saturation is unsure, and a real face may go on reacting.", "rev-vdW-DF2": 673.0, "r²SCAN+rVV10": 723.0, "optB88-vdW": 698.0}, {"member": "Ru(0001)", "note": "No temperature can be given in rev-vdW-DF2, r²SCAN+rVV10, optB88-vdW and RPBE. As the precursor lands, a ligand already lets go of much of its hold on the metal, so its binding includes that, and its first barriers aren't those of the whole molecule. Whether a search finds such a form is partly chance, and can make similar precursors' binding differ by over 2 eV. The precursor's carbon has no sink in the model's main runs, so any that stays shuts the face, and limits the growth by assumption. A lack of deposition by the precursor alone, or a window's upper end, is therefore no sign that it's stable. In the other limit, if its carbon can also become graphite with no barrier, which may be too easy, the precursor alone first goes on depositing at 175 °C in rev-vdW-DF2. Only bare C atoms and chains become graphite, so any other fragments can jam the face, and delay that by over 100 K."}, {"member": "Ru(10-11)", "note": "No temperature can be given in rev-vdW-DF2, r²SCAN+rVV10, optB88-vdW and RPBE. As the precursor lands, a ligand already lets go of much of its hold on the metal, so its binding includes that, and its first barriers aren't those of the whole molecule. Whether a search finds such a form is partly chance, and can make similar precursors' binding differ by over 2 eV. The precursor's carbon has no sink in the model's main runs, so any that stays shuts the face, and limits the growth by assumption. A lack of deposition by the precursor alone, or a window's upper end, is therefore no sign that it's stable. In the other limit, if its carbon can also become graphite with no barrier, which may be too easy, the precursor alone first goes on depositing at 125 °C in rev-vdW-DF2. Only bare C atoms and chains become graphite, so any other fragments can jam the face, and delay that by over 100 K."}, {"member": "Ru(10-15)", "note": "No temperature can be given in rev-vdW-DF2, r²SCAN+rVV10 and optB88-vdW. With shared crowding, 348 K. In the model all sites are alike, and each fragment and top has the best place that was found, so on this face every site can act as the step's edge, and the terraces have no paths of their own. As the precursor lands, a ligand already lets go of much of its hold on the metal, so its binding includes that, and its first barriers aren't those of the whole molecule. Whether a search finds such a form is partly chance, and can make similar precursors' binding differ by over 2 eV. The precursor's carbon has no sink in the model's main runs, so any that stays shuts the face, and limits the growth by assumption. A lack of deposition by the precursor alone, or a window's upper end, is therefore no sign that it's stable. In the other limit, if its carbon can also become graphite with no barrier, which may be too easy, the precursor alone first goes on depositing at 125 °C in rev-vdW-DF2. Only bare C atoms and chains become graphite, so any other fragments can jam the face, and delay that by over 100 K.", "RPBE": 398.0}]}, {"quantity": "the lowest temperature at which one dose of the precursor by itself leaves a C atom a nm² in broken ligands, in K", "methods_and_checks": ["Our own mean-field simulations of thermal ALD on one face of the film, every 25 °C from 50 to 650 °C, with rate constants from plane-wave DFT: rev-vdW-DF2's structures and vibrations, and each functional's single points. Doses are 10 Pa of the precursor for 2 s and 100 Pa of each co-reactant for 10 s. optB88-vdW is close kin to rev-vdW-DF2, and RPBE has no dispersion, which can give a molecule a false barrier to landing. The model has only the film's own surface and buries free carbon only where a quantity says so, so it can miss the decomposition that ends a real window. It assumes that by-products never return, so that an uphill cycle can run, that a dose of Si or B limits itself, and that just one layer of a compound film can react in a cycle, and mixes freely. It also assumes that H and a co-reactant's own species don't crowd the precursor's, though in DFT's layers they do. Many windows rest on that, so a note gives rev-vdW-DF2's value with shared crowding where it differs. Each cycle has its own list of steps, whose choice can change a carbon-bearing precursor's growth hundreds of times, and decide whether there is any. A full layer can jam, since a step's products need their whole size in it, which can give a false lack of growth. Growth can be very sensitive to those sizes: making one residue 7% smaller cut one cycle's a hundredfold, and giving fragments that differ only in H their own sizes, in place of one, moved some onsets by over 200 K, in several functionals alike. Growth counts as the film's where it's near its composition, the precursor doesn't go on depositing with its residues, and no one foreign solid stays favoured, with over one atom a nm² of its foreign elements on the face, through all the doses (in unlimited growth, the precursor's) of the last cycle, or of most of the last ones where they swing. One usually is after some dose, so a real film may be impure. Growth doesn't count as self-limited where a longer dose of the precursor, or of a co-reactant with Al or Zn, was found to raise the deposit steeply, to several layers. All four functionals put every checked deposition from a halide, a carbonyl or RuO4 too far uphill, by about half of its enthalpy's mean size, so a lack of growth, or etching, may be false even where they agree. This model missed our pass mark against published processes (70% of each outcome right, and temperatures within 50 K, better than guessing their median and 75% in order). So did an earlier version, whose cases guided its changes. It ran at its own doses, on flat faces, and is fitted to no case, but wasn't built blind to any. Growth counted, self-limited or not, at any temperature that the paper tried, unless one foreign solid stayed favoured. The figures are rev-vdW-DF2's. Its new cases are too few for a pass. Of 6 processes that grew the metal, it grew it in 3, but all of those are just old cases with one more dose. In 6 that grew an oxide or a nitride, it grew no metal, but nothing else either. For 7 precursors, its temperatures of decomposition were a mean 219 K from the published ones (42% of the absolute temperature; +162 K with its sign), or 120 K (23%; +40 K) if their carbon can become graphite, against 85 K for guessing their median. Many of the published ones are only upper bounds, and one is disputed. On the old cases, which are no test of the changes, it grew the metal in 19 of the 24 that did (RPBE in 4, and rev-vdW-DF2 in 2 if every adsorbate crowds every other), and wrongly in 3 of the 11 that didn't. It was off by 78 K (16%; +58 K) in 18 lowest reported temperatures of growth, against 47 K for guessing, and by 267 K (50%; +255 K) in 8 of decomposition, or 126 K (24%; +37 K) with graphite, against 86 K. Temperatures outside 50 to 650 °C count as those ends, and without graphite 9 of the 15 precursors didn't decompose below 650 °C. Most of the processes that grew the metal burn the ligands of Ru, Rh or Ir, and none confirms the model's growth from a chloride, or of a silicide or an aluminide. The model also missed our pass mark on published processes for Co, Cu, Ni, Pt, W and four nitrides, with no silicide or aluminide among them. They were listed beforehand, but the model was then changed after runs on closely related cycles, and a few weren't calculated. In rev-vdW-DF2 it grew the metal in 13 of 15 that did (7 if every adsorbate crowds every other, and 4 in RPBE), though two of those were only a Cu precursor's own decomposition. The count stayed at 13 until more of nitrogen's steps were added, which made it 14, but that came after these results had been seen, so the gain is no test. It grew the metal in just 2 of 12 more that had been set aside as poorer tests. It grew a conducting nitride in 2 of 10 that did, and only from 450 °C. Of 28 that gave an oxide, another nitride or nothing, it wrongly grew the conductor in 11 (4 with that crowding), and nothing in 14. With O₂ or O₃ as the only co-reactant, all 12 processes of Co, Cu, Ni and W really gave oxides, but it gave the metal in 7. It was off by a mean 122 K (23% of the absolute temperature; +89 K with its sign) in 11 lowest reported temperatures of growth, most of all on the nitrides, against 79 K for guessing their median. In 11 temperatures of decomposition, many only bounds and none on Cu or Ni, it was off by 264 K (51%; +264 K), or 135 K (26%; +84 K) with graphite, against 66 K. Those figures count as 650 °C the 2 that didn't grow below that, and the 7 that didn't decompose (1 with graphite)."], "members": [{"member": "CsCl-type RuSi(110)", "note": "None up to 923 K in RPBE. Perhaps lower in rev-vdW-DF2. With shared crowding, 373 K. Any metal from the precursor by itself grows at this compound face's rates, though it would soon cover the face, so such growth may be false. The precursor's carbon has no sink in the model's main runs, so any that stays shuts the face, and limits the growth by assumption. A lack of deposition by the precursor alone, or a window's upper end, is therefore no sign that it's stable. In the other limit, if its carbon can also become graphite with no barrier, which may be too easy, the precursor alone first goes on depositing at 425 °C in rev-vdW-DF2. Only bare C atoms and chains become graphite, so any other fragments can jam the face, and delay that by over 100 K. Near or below the simulated amounts of N*, DFT's layers rebuild the face or react, so their saturation is unsure, and a real face may go on reacting.", "rev-vdW-DF2": 323.0, "r²SCAN+rVV10": 348.0, "optB88-vdW": 348.0}, {"member": "Ru(0001)", "note": "Perhaps lower in rev-vdW-DF2, r²SCAN+rVV10, optB88-vdW and RPBE. As the precursor lands, a ligand already lets go of much of its hold on the metal, so its binding includes that, and its first barriers aren't those of the whole molecule. Whether a search finds such a form is partly chance, and can make similar precursors' binding differ by over 2 eV. The precursor's carbon has no sink in the model's main runs, so any that stays shuts the face, and limits the growth by assumption. A lack of deposition by the precursor alone, or a window's upper end, is therefore no sign that it's stable. In the other limit, if its carbon can also become graphite with no barrier, which may be too easy, the precursor alone first goes on depositing at 175 °C in rev-vdW-DF2. Only bare C atoms and chains become graphite, so any other fragments can jam the face, and delay that by over 100 K.", "rev-vdW-DF2": 323.0, "r²SCAN+rVV10": 323.0, "optB88-vdW": 323.0, "RPBE": 323.0}, {"member": "Ru(10-11)", "note": "Perhaps lower in rev-vdW-DF2, r²SCAN+rVV10, optB88-vdW and RPBE. As the precursor lands, a ligand already lets go of much of its hold on the metal, so its binding includes that, and its first barriers aren't those of the whole molecule. Whether a search finds such a form is partly chance, and can make similar precursors' binding differ by over 2 eV. The precursor's carbon has no sink in the model's main runs, so any that stays shuts the face, and limits the growth by assumption. A lack of deposition by the precursor alone, or a window's upper end, is therefore no sign that it's stable. In the other limit, if its carbon can also become graphite with no barrier, which may be too easy, the precursor alone first goes on depositing at 125 °C in rev-vdW-DF2. Only bare C atoms and chains become graphite, so any other fragments can jam the face, and delay that by over 100 K.", "rev-vdW-DF2": 323.0, "r²SCAN+rVV10": 323.0, "optB88-vdW": 323.0, "RPBE": 323.0}, {"member": "Ru(10-15)", "note": "Perhaps lower in rev-vdW-DF2, r²SCAN+rVV10, optB88-vdW and RPBE. In the model all sites are alike, and each fragment and top has the best place that was found, so on this face every site can act as the step's edge, and the terraces have no paths of their own. As the precursor lands, a ligand already lets go of much of its hold on the metal, so its binding includes that, and its first barriers aren't those of the whole molecule. Whether a search finds such a form is partly chance, and can make similar precursors' binding differ by over 2 eV. The precursor's carbon has no sink in the model's main runs, so any that stays shuts the face, and limits the growth by assumption. A lack of deposition by the precursor alone, or a window's upper end, is therefore no sign that it's stable. In the other limit, if its carbon can also become graphite with no barrier, which may be too easy, the precursor alone first goes on depositing at 125 °C in rev-vdW-DF2. Only bare C atoms and chains become graphite, so any other fragments can jam the face, and delay that by over 100 K.", "rev-vdW-DF2": 323.0, "r²SCAN+rVV10": 323.0, "optB88-vdW": 323.0, "RPBE": 323.0}], "agreement": {"margin": 25.0, "all methods but RPBE": {"on_each_member's_sign": {"agree": 4, "disagree": 0}, "on_each_pair's_order": {"agree": 0, "disagree": 0, "too_close_to_tell": 6}}, "all methods": {"on_each_member's_sign": {"agree": 4, "disagree": 0}, "on_each_pair's_order": {"agree": 0, "disagree": 0, "too_close_to_tell": 6}}, "r²SCAN+rVV10 against rev-vdW-DF2": {"on_each_member's_sign": {"agree": 4, "disagree": 0}, "on_each_pair's_order": {"agree": 0, "disagree": 0, "too_close_to_tell": 6}, "mean_difference": 6.25, "mean_absolute_difference_as_percent_of_the_mean_size": 1.9, "mean_absolute_difference_in_changes_between_members_as_percent_of_their_mean_size": null}, "optB88-vdW against rev-vdW-DF2": {"on_each_member's_sign": {"agree": 4, "disagree": 0}, "on_each_pair's_order": {"agree": 0, "disagree": 0, "too_close_to_tell": 6}, "mean_difference": 6.25, "mean_absolute_difference_as_percent_of_the_mean_size": 1.9, "mean_absolute_difference_in_changes_between_members_as_percent_of_their_mean_size": null}, "RPBE against rev-vdW-DF2": {"on_each_member's_sign": {"agree": 3, "disagree": 0}, "on_each_pair's_order": {"agree": 0, "disagree": 0, "too_close_to_tell": 3}, "mean_difference": 0.0, "mean_absolute_difference_as_percent_of_the_mean_size": 0.0, "mean_absolute_difference_in_changes_between_members_as_percent_of_their_mean_size": null}}}, {"quantity": "the lowest temperature at which the precursor by itself goes on depositing if its carbon can also become graphite with no barrier, in K", "methods_and_checks": ["Our own mean-field simulations of thermal ALD on one face of the film, every 25 °C from 50 to 650 °C, with rate constants from plane-wave DFT: rev-vdW-DF2's structures and vibrations, and each functional's single points. Doses are 10 Pa of the precursor for 2 s and 100 Pa of each co-reactant for 10 s. optB88-vdW is close kin to rev-vdW-DF2, and RPBE has no dispersion, which can give a molecule a false barrier to landing. The model has only the film's own surface and buries free carbon only where a quantity says so, so it can miss the decomposition that ends a real window. It assumes that by-products never return, so that an uphill cycle can run, that a dose of Si or B limits itself, and that just one layer of a compound film can react in a cycle, and mixes freely. It also assumes that H and a co-reactant's own species don't crowd the precursor's, though in DFT's layers they do. Many windows rest on that, so a note gives rev-vdW-DF2's value with shared crowding where it differs. Each cycle has its own list of steps, whose choice can change a carbon-bearing precursor's growth hundreds of times, and decide whether there is any. A full layer can jam, since a step's products need their whole size in it, which can give a false lack of growth. Growth can be very sensitive to those sizes: making one residue 7% smaller cut one cycle's a hundredfold, and giving fragments that differ only in H their own sizes, in place of one, moved some onsets by over 200 K, in several functionals alike. Growth counts as the film's where it's near its composition, the precursor doesn't go on depositing with its residues, and no one foreign solid stays favoured, with over one atom a nm² of its foreign elements on the face, through all the doses (in unlimited growth, the precursor's) of the last cycle, or of most of the last ones where they swing. One usually is after some dose, so a real film may be impure. Growth doesn't count as self-limited where a longer dose of the precursor, or of a co-reactant with Al or Zn, was found to raise the deposit steeply, to several layers. All four functionals put every checked deposition from a halide, a carbonyl or RuO4 too far uphill, by about half of its enthalpy's mean size, so a lack of growth, or etching, may be false even where they agree. This model missed our pass mark against published processes (70% of each outcome right, and temperatures within 50 K, better than guessing their median and 75% in order). So did an earlier version, whose cases guided its changes. It ran at its own doses, on flat faces, and is fitted to no case, but wasn't built blind to any. Growth counted, self-limited or not, at any temperature that the paper tried, unless one foreign solid stayed favoured. The figures are rev-vdW-DF2's. Its new cases are too few for a pass. Of 6 processes that grew the metal, it grew it in 3, but all of those are just old cases with one more dose. In 6 that grew an oxide or a nitride, it grew no metal, but nothing else either. For 7 precursors, its temperatures of decomposition were a mean 219 K from the published ones (42% of the absolute temperature; +162 K with its sign), or 120 K (23%; +40 K) if their carbon can become graphite, against 85 K for guessing their median. Many of the published ones are only upper bounds, and one is disputed. On the old cases, which are no test of the changes, it grew the metal in 19 of the 24 that did (RPBE in 4, and rev-vdW-DF2 in 2 if every adsorbate crowds every other), and wrongly in 3 of the 11 that didn't. It was off by 78 K (16%; +58 K) in 18 lowest reported temperatures of growth, against 47 K for guessing, and by 267 K (50%; +255 K) in 8 of decomposition, or 126 K (24%; +37 K) with graphite, against 86 K. Temperatures outside 50 to 650 °C count as those ends, and without graphite 9 of the 15 precursors didn't decompose below 650 °C. Most of the processes that grew the metal burn the ligands of Ru, Rh or Ir, and none confirms the model's growth from a chloride, or of a silicide or an aluminide. The model also missed our pass mark on published processes for Co, Cu, Ni, Pt, W and four nitrides, with no silicide or aluminide among them. They were listed beforehand, but the model was then changed after runs on closely related cycles, and a few weren't calculated. In rev-vdW-DF2 it grew the metal in 13 of 15 that did (7 if every adsorbate crowds every other, and 4 in RPBE), though two of those were only a Cu precursor's own decomposition. The count stayed at 13 until more of nitrogen's steps were added, which made it 14, but that came after these results had been seen, so the gain is no test. It grew the metal in just 2 of 12 more that had been set aside as poorer tests. It grew a conducting nitride in 2 of 10 that did, and only from 450 °C. Of 28 that gave an oxide, another nitride or nothing, it wrongly grew the conductor in 11 (4 with that crowding), and nothing in 14. With O₂ or O₃ as the only co-reactant, all 12 processes of Co, Cu, Ni and W really gave oxides, but it gave the metal in 7. It was off by a mean 122 K (23% of the absolute temperature; +89 K with its sign) in 11 lowest reported temperatures of growth, most of all on the nitrides, against 79 K for guessing their median. In 11 temperatures of decomposition, many only bounds and none on Cu or Ni, it was off by 264 K (51%; +264 K), or 135 K (26%; +84 K) with graphite, against 66 K. Those figures count as 650 °C the 2 that didn't grow below that, and the 7 that didn't decompose (1 with graphite)."], "members": [{"member": "CsCl-type RuSi(110)", "note": "No temperature can be given in RPBE. Any metal from the precursor by itself grows at this compound face's rates, though it would soon cover the face, so such growth may be false. The precursor's carbon has no sink in the model's main runs, so any that stays shuts the face, and limits the growth by assumption. A lack of deposition by the precursor alone, or a window's upper end, is therefore no sign that it's stable. In the other limit, if its carbon can also become graphite with no barrier, which may be too easy, the precursor alone first goes on depositing at 425 °C in rev-vdW-DF2. Only bare C atoms and chains become graphite, so any other fragments can jam the face, and delay that by over 100 K. Near or below the simulated amounts of N*, DFT's layers rebuild the face or react, so their saturation is unsure, and a real face may go on reacting.", "rev-vdW-DF2": 698.0, "r²SCAN+rVV10": 748.0, "optB88-vdW": 698.0}, {"member": "Ru(0001)", "note": "No temperature can be given in RPBE. As the precursor lands, a ligand already lets go of much of its hold on the metal, so its binding includes that, and its first barriers aren't those of the whole molecule. Whether a search finds such a form is partly chance, and can make similar precursors' binding differ by over 2 eV. The precursor's carbon has no sink in the model's main runs, so any that stays shuts the face, and limits the growth by assumption. A lack of deposition by the precursor alone, or a window's upper end, is therefore no sign that it's stable. In the other limit, if its carbon can also become graphite with no barrier, which may be too easy, the precursor alone first goes on depositing at 175 °C in rev-vdW-DF2. Only bare C atoms and chains become graphite, so any other fragments can jam the face, and delay that by over 100 K.", "rev-vdW-DF2": 448.0, "r²SCAN+rVV10": 473.0, "optB88-vdW": 448.0}, {"member": "Ru(10-11)", "note": "No temperature can be given in RPBE. With shared crowding, 423 K. As the precursor lands, a ligand already lets go of much of its hold on the metal, so its binding includes that, and its first barriers aren't those of the whole molecule. Whether a search finds such a form is partly chance, and can make similar precursors' binding differ by over 2 eV. The precursor's carbon has no sink in the model's main runs, so any that stays shuts the face, and limits the growth by assumption. A lack of deposition by the precursor alone, or a window's upper end, is therefore no sign that it's stable. In the other limit, if its carbon can also become graphite with no barrier, which may be too easy, the precursor alone first goes on depositing at 125 °C in rev-vdW-DF2. Only bare C atoms and chains become graphite, so any other fragments can jam the face, and delay that by over 100 K.", "rev-vdW-DF2": 398.0, "r²SCAN+rVV10": 448.0, "optB88-vdW": 398.0}, {"member": "Ru(10-15)", "note": "With shared crowding, 348 K. In the model all sites are alike, and each fragment and top has the best place that was found, so on this face every site can act as the step's edge, and the terraces have no paths of their own. As the precursor lands, a ligand already lets go of much of its hold on the metal, so its binding includes that, and its first barriers aren't those of the whole molecule. Whether a search finds such a form is partly chance, and can make similar precursors' binding differ by over 2 eV. The precursor's carbon has no sink in the model's main runs, so any that stays shuts the face, and limits the growth by assumption. A lack of deposition by the precursor alone, or a window's upper end, is therefore no sign that it's stable. In the other limit, if its carbon can also become graphite with no barrier, which may be too easy, the precursor alone first goes on depositing at 125 °C in rev-vdW-DF2. Only bare C atoms and chains become graphite, so any other fragments can jam the face, and delay that by over 100 K.", "rev-vdW-DF2": 398.0, "r²SCAN+rVV10": 423.0, "optB88-vdW": 448.0, "RPBE": 398.0}], "agreement": {"margin": 25.0, "all methods but RPBE": {"on_each_member's_sign": {"agree": 4, "disagree": 0}, "on_each_pair's_order": {"agree": 3, "disagree": 0, "too_close_to_tell": 3}}, "all methods": {"on_each_member's_sign": {"agree": 4, "disagree": 0}, "on_each_pair's_order": {"agree": 3, "disagree": 0, "too_close_to_tell": 3}}, "r²SCAN+rVV10 against rev-vdW-DF2": {"on_each_member's_sign": {"agree": 4, "disagree": 0}, "on_each_pair's_order": {"agree": 4, "disagree": 0, "too_close_to_tell": 2}, "mean_difference": 37.5, "mean_absolute_difference_as_percent_of_the_mean_size": 7.7, "mean_absolute_difference_in_changes_between_members_as_percent_of_their_mean_size": 10.5}, "optB88-vdW against rev-vdW-DF2": {"on_each_member's_sign": {"agree": 4, "disagree": 0}, "on_each_pair's_order": {"agree": 4, "disagree": 0, "too_close_to_tell": 2}, "mean_difference": 12.5, "mean_absolute_difference_as_percent_of_the_mean_size": 2.6, "mean_absolute_difference_in_changes_between_members_as_percent_of_their_mean_size": 15.8}}}, {"quantity": "the width of the film's window of self-limited growth up to 400 °C, in K (25 for each temperature in it)", "methods_and_checks": ["Our own mean-field simulations of thermal ALD on one face of the film, every 25 °C from 50 to 650 °C, with rate constants from plane-wave DFT: rev-vdW-DF2's structures and vibrations, and each functional's single points. Doses are 10 Pa of the precursor for 2 s and 100 Pa of each co-reactant for 10 s. optB88-vdW is close kin to rev-vdW-DF2, and RPBE has no dispersion, which can give a molecule a false barrier to landing. The model has only the film's own surface and buries free carbon only where a quantity says so, so it can miss the decomposition that ends a real window. It assumes that by-products never return, so that an uphill cycle can run, that a dose of Si or B limits itself, and that just one layer of a compound film can react in a cycle, and mixes freely. It also assumes that H and a co-reactant's own species don't crowd the precursor's, though in DFT's layers they do. Many windows rest on that, so a note gives rev-vdW-DF2's value with shared crowding where it differs. Each cycle has its own list of steps, whose choice can change a carbon-bearing precursor's growth hundreds of times, and decide whether there is any. A full layer can jam, since a step's products need their whole size in it, which can give a false lack of growth. Growth can be very sensitive to those sizes: making one residue 7% smaller cut one cycle's a hundredfold, and giving fragments that differ only in H their own sizes, in place of one, moved some onsets by over 200 K, in several functionals alike. Growth counts as the film's where it's near its composition, the precursor doesn't go on depositing with its residues, and no one foreign solid stays favoured, with over one atom a nm² of its foreign elements on the face, through all the doses (in unlimited growth, the precursor's) of the last cycle, or of most of the last ones where they swing. One usually is after some dose, so a real film may be impure. Growth doesn't count as self-limited where a longer dose of the precursor, or of a co-reactant with Al or Zn, was found to raise the deposit steeply, to several layers. All four functionals put every checked deposition from a halide, a carbonyl or RuO4 too far uphill, by about half of its enthalpy's mean size, so a lack of growth, or etching, may be false even where they agree. This model missed our pass mark against published processes (70% of each outcome right, and temperatures within 50 K, better than guessing their median and 75% in order). So did an earlier version, whose cases guided its changes. It ran at its own doses, on flat faces, and is fitted to no case, but wasn't built blind to any. Growth counted, self-limited or not, at any temperature that the paper tried, unless one foreign solid stayed favoured. The figures are rev-vdW-DF2's. Its new cases are too few for a pass. Of 6 processes that grew the metal, it grew it in 3, but all of those are just old cases with one more dose. In 6 that grew an oxide or a nitride, it grew no metal, but nothing else either. For 7 precursors, its temperatures of decomposition were a mean 219 K from the published ones (42% of the absolute temperature; +162 K with its sign), or 120 K (23%; +40 K) if their carbon can become graphite, against 85 K for guessing their median. Many of the published ones are only upper bounds, and one is disputed. On the old cases, which are no test of the changes, it grew the metal in 19 of the 24 that did (RPBE in 4, and rev-vdW-DF2 in 2 if every adsorbate crowds every other), and wrongly in 3 of the 11 that didn't. It was off by 78 K (16%; +58 K) in 18 lowest reported temperatures of growth, against 47 K for guessing, and by 267 K (50%; +255 K) in 8 of decomposition, or 126 K (24%; +37 K) with graphite, against 86 K. Temperatures outside 50 to 650 °C count as those ends, and without graphite 9 of the 15 precursors didn't decompose below 650 °C. Most of the processes that grew the metal burn the ligands of Ru, Rh or Ir, and none confirms the model's growth from a chloride, or of a silicide or an aluminide. The model also missed our pass mark on published processes for Co, Cu, Ni, Pt, W and four nitrides, with no silicide or aluminide among them. They were listed beforehand, but the model was then changed after runs on closely related cycles, and a few weren't calculated. In rev-vdW-DF2 it grew the metal in 13 of 15 that did (7 if every adsorbate crowds every other, and 4 in RPBE), though two of those were only a Cu precursor's own decomposition. The count stayed at 13 until more of nitrogen's steps were added, which made it 14, but that came after these results had been seen, so the gain is no test. It grew the metal in just 2 of 12 more that had been set aside as poorer tests. It grew a conducting nitride in 2 of 10 that did, and only from 450 °C. Of 28 that gave an oxide, another nitride or nothing, it wrongly grew the conductor in 11 (4 with that crowding), and nothing in 14. With O₂ or O₃ as the only co-reactant, all 12 processes of Co, Cu, Ni and W really gave oxides, but it gave the metal in 7. It was off by a mean 122 K (23% of the absolute temperature; +89 K with its sign) in 11 lowest reported temperatures of growth, most of all on the nitrides, against 79 K for guessing their median. In 11 temperatures of decomposition, many only bounds and none on Cu or Ni, it was off by 264 K (51%; +264 K), or 135 K (26%; +84 K) with graphite, against 66 K. Those figures count as 650 °C the 2 that didn't grow below that, and the 7 that didn't decompose (1 with graphite)."], "members": [{"member": "CsCl-type RuSi(110)", "note": "Any metal from the precursor by itself grows at this compound face's rates, though it would soon cover the face, so such growth may be false. The precursor's carbon has no sink in the model's main runs, so any that stays shuts the face, and limits the growth by assumption. A lack of deposition by the precursor alone, or a window's upper end, is therefore no sign that it's stable. In the other limit, if its carbon can also become graphite with no barrier, which may be too easy, the precursor alone first goes on depositing at 425 °C in rev-vdW-DF2. Only bare C atoms and chains become graphite, so any other fragments can jam the face, and delay that by over 100 K. Near or below the simulated amounts of N*, DFT's layers rebuild the face or react, so their saturation is unsure, and a real face may go on reacting.", "rev-vdW-DF2": 0.0, "r²SCAN+rVV10": 0.0, "optB88-vdW": 0.0, "RPBE": 0.0}, {"member": "Ru(0001)", "note": "As the precursor lands, a ligand already lets go of much of its hold on the metal, so its binding includes that, and its first barriers aren't those of the whole molecule. Whether a search finds such a form is partly chance, and can make similar precursors' binding differ by over 2 eV. The precursor's carbon has no sink in the model's main runs, so any that stays shuts the face, and limits the growth by assumption. A lack of deposition by the precursor alone, or a window's upper end, is therefore no sign that it's stable. In the other limit, if its carbon can also become graphite with no barrier, which may be too easy, the precursor alone first goes on depositing at 175 °C in rev-vdW-DF2. Only bare C atoms and chains become graphite, so any other fragments can jam the face, and delay that by over 100 K.", "rev-vdW-DF2": 0.0, "r²SCAN+rVV10": 0.0, "optB88-vdW": 0.0, "RPBE": 0.0}, {"member": "Ru(10-11)", "note": "As the precursor lands, a ligand already lets go of much of its hold on the metal, so its binding includes that, and its first barriers aren't those of the whole molecule. Whether a search finds such a form is partly chance, and can make similar precursors' binding differ by over 2 eV. The precursor's carbon has no sink in the model's main runs, so any that stays shuts the face, and limits the growth by assumption. A lack of deposition by the precursor alone, or a window's upper end, is therefore no sign that it's stable. In the other limit, if its carbon can also become graphite with no barrier, which may be too easy, the precursor alone first goes on depositing at 125 °C in rev-vdW-DF2. Only bare C atoms and chains become graphite, so any other fragments can jam the face, and delay that by over 100 K.", "rev-vdW-DF2": 0.0, "r²SCAN+rVV10": 0.0, "optB88-vdW": 0.0, "RPBE": 0.0}, {"member": "Ru(10-15)", "note": "In the model all sites are alike, and each fragment and top has the best place that was found, so on this face every site can act as the step's edge, and the terraces have no paths of their own. As the precursor lands, a ligand already lets go of much of its hold on the metal, so its binding includes that, and its first barriers aren't those of the whole molecule. Whether a search finds such a form is partly chance, and can make similar precursors' binding differ by over 2 eV. The precursor's carbon has no sink in the model's main runs, so any that stays shuts the face, and limits the growth by assumption. A lack of deposition by the precursor alone, or a window's upper end, is therefore no sign that it's stable. In the other limit, if its carbon can also become graphite with no barrier, which may be too easy, the precursor alone first goes on depositing at 125 °C in rev-vdW-DF2. Only bare C atoms and chains become graphite, so any other fragments can jam the face, and delay that by over 100 K. Growth counts as self-limited at 100 to 125 °C in optB88-vdW; 300 to 325 °C in RPBE, though it's unlimited at a lower temperature. Only thresholds tell the two apart, so it may still rise in step with the dose. At 100 to 125 °C in optB88-vdW the cycles don't settle, but swing, and their mean is given. Such swings need the model's uniform layer, and may not be real. Near or below the simulated amounts of Si*, DFT's layers rebuild the face or react, so their saturation is unsure, and a real face may go on reacting.", "rev-vdW-DF2": 0.0, "r²SCAN+rVV10": 0.0, "optB88-vdW": 0.0, "RPBE": 0.0}], "agreement": {"margin": 25.0, "all methods but RPBE": {"on_each_member's_sign": {"agree": 0, "disagree": 0, "too_close_to_tell": 4}, "on_each_pair's_order": {"agree": 0, "disagree": 0, "too_close_to_tell": 6}}, "all methods": {"on_each_member's_sign": {"agree": 0, "disagree": 0, "too_close_to_tell": 4}, "on_each_pair's_order": {"agree": 0, "disagree": 0, "too_close_to_tell": 6}}, "r²SCAN+rVV10 against rev-vdW-DF2": {"on_each_member's_sign": {"agree": 0, "disagree": 0, "too_close_to_tell": 4}, "on_each_pair's_order": {"agree": 0, "disagree": 0, "too_close_to_tell": 6}, "mean_difference": 0.0, "mean_absolute_difference_as_percent_of_the_mean_size": null, "mean_absolute_difference_in_changes_between_members_as_percent_of_their_mean_size": null}, "optB88-vdW against rev-vdW-DF2": {"on_each_member's_sign": {"agree": 0, "disagree": 0, "too_close_to_tell": 4}, "on_each_pair's_order": {"agree": 0, "disagree": 0, "too_close_to_tell": 6}, "mean_difference": 0.0, "mean_absolute_difference_as_percent_of_the_mean_size": null, "mean_absolute_difference_in_changes_between_members_as_percent_of_their_mean_size": null}, "RPBE against rev-vdW-DF2": {"on_each_member's_sign": {"agree": 0, "disagree": 0, "too_close_to_tell": 4}, "on_each_pair's_order": {"agree": 0, "disagree": 0, "too_close_to_tell": 6}, "mean_difference": 0.0, "mean_absolute_difference_as_percent_of_the_mean_size": null, "mean_absolute_difference_in_changes_between_members_as_percent_of_their_mean_size": null}}}]}